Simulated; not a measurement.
{"property": "energy of slip along a plane", "host": "ZnO", "host_structure": "wurtzite", "slip": "slip by 1/3[2 -1 -1 0] on (0 0 0 1), in the shuffle set", "series": ["The slip by 1/3[2 -1 -1 0] on (0 0 0 1), in the shuffle set in wurtzite crystals", "Slip in wurtzite ZnO"], "definition": "It's the generalised stacking-fault energy: the excess over the perfect crystal, for each unit of area, as the crystal above a plane slips on that below. Its highest value is the unstable fault energy, and isn't a dislocation's Peierls barrier. On the straight path the atoms and the cell relax only along the normal. Its second half mirrors its first. On the free path they also relax sideways, at right angles to the vector. No atom relaxes along the vector, and the plane keeps its smallest cell, so a lower route may exist. Where the plane has unlike gaps between its layers of atoms, the curve is for one of them, which the structure shows.", "method": "r²SCAN, with plane waves and PAW, in a leaning periodic cell of 16 atoms with no vacuum, and one slip plane in its 21 Å. The learned potential PET-MAD mapped 121 shifts, up to 1.1 Å to either side of the straight path. Its lowest route gave the free path's starts. The plane waves faded out smoothly about a cutoff of 540 eV, with Gaussian smearing of 0.05 eV, and energies are taken to zero width. It was relaxed on 8×8×1 (generalised) k-points, and its energy is on 14×14×1 (generalised). The DFT code's search for lower electronic states ran on each final structure, and included magnetic ones. HSE06, PBEsol and LDA repeated the highest points as single points on r²SCAN's structures, at 510, 510 and 510 eV. The structures were scaled by 0.999 for PBEsol and 0.986 for LDA, which brings the pure host to that functional's own volume. HSE06 took the coarser mesh, and its energies add r²SCAN's change from that to the finer one. There is no spin–orbit coupling, and no vibration or temperature. Neighbours are listed out to 2.40 Å, or to 1.22 times the nearest one's distance if that is more.", "known_errors": "The energy of slip hasn't been checked against measurements. Cells half as long again moved six curves' tops by 0.3% on average. A search on a wider grid, with about four times the points, found no lower unbroken path for any of 20 curves drawn at random.", "geometry_r2SCAN": {"vector_in_the_printed_cells_ang": [-1.618, 2.802, 0.0], "its_length_ang": 3.236, "gap_between_the_atomic_planes_ang": 1.979}, "straight_path": {"highest_energy_mJ_per_m2": {"r2SCAN": 1148, "HSE06": 1226, "PBEsol": 1079, "LDA": 1139}, "agreement": "The methods agree on the sign. They span 147, or 13% of their mean size.", "its_share_of_the_vector": 0.5, "steepest_slope_r2SCAN_GPa": 11.91, "curve_r2SCAN": {"share_of_the_vector": [0.083, 0.167, 0.25, 0.333, 0.417, 0.5], "energy_mJ_per_m2": [49.3, 199, 447, 761, 1037, 1148], "restoring_stress_GPa": [3.67, 7.44, 10.81, 11.79, 7.83, 0.0], "expansion_along_the_normal_ang": [0.0, -0.01, -0.02, -0.02, 0.0, 0.0], "gap_on_the_mesh_eV": [1.64, 1.61, 1.55, 1.49, 1.44, 1.41], "shortest_distance_across_the_plane_ang": ["Zn–O 1.99", "Zn–O 2.01", "Zn–O 2.07", "Zn–O 2.17", "Zn–O 2.32", "Zn–O 2.50"]}, "at_the_highest_point_r2SCAN": {"on_the_coarser_mesh_mJ_per_m2": 1148, "nearest_inequivalent_atoms": [{"element": "Zn", "height_ang": -3.59, "neighbours_ang": "3 O at 1.971, 1 O at 1.978", "bader_charge_e": 1.29}, {"element": "O", "height_ang": -1.61, "neighbours_ang": "1 Zn at 1.978, 3 Zn at 1.983", "bader_charge_e": -1.27}, {"element": "Zn", "height_ang": -0.95, "neighbours_ang": "3 O at 1.983", "bader_charge_e": 1.29}, {"element": "O", "height_ang": 0.95, "neighbours_ang": "3 Zn at 1.988", "bader_charge_e": -1.28}, {"element": "Zn", "height_ang": 1.63, "neighbours_ang": "1 O at 1.974, 3 O at 1.988", "bader_charge_e": 1.25}, {"element": "O", "height_ang": 3.6, "neighbours_ang": "4 Zn at 1.971", "bader_charge_e": -1.29}], "cell_ang": [[3.236, 0.0, 0.0], [1.618, 2.802, 0.0], [-0.809, 1.401, 20.852]], "atoms_ang": ["O 1.618 0.934 0.986", "Zn 3.236 1.868 1.614", "O 3.236 1.868 3.592", "Zn 1.618 0.934 4.220", "O 1.618 0.934 6.198", "Zn 3.236 1.868 6.827", "O 3.236 1.868 8.804", "Zn 1.618 0.934 9.469", "O 0.809 2.335 11.369", "Zn 2.427 3.269 12.049", "O 2.427 3.269 14.023", "Zn 0.809 2.335 14.648", "O 0.809 2.335 16.626", "Zn 2.427 3.269 17.254", "O 2.427 3.269 19.232", "Zn 0.809 2.335 19.860"]}}, "free_path": {"highest_energy_mJ_per_m2": {"r2SCAN": 1082, "HSE06": 1177, "PBEsol": 1013, "LDA": 1063}, "agreement": "The methods agree on the sign. They span 164, or 15% of their mean size.", "its_share_of_the_vector": 0.5, "curve_r2SCAN": {"share_of_the_vector": [0.083, 0.167, 0.25, 0.333, 0.417, 0.5, 0.583, 0.667, 0.75, 0.833, 0.917], "energy_mJ_per_m2": [49.1, 197, 436, 731, 984, 1082, 983, 731, 436, 197, 49.1], "restoring_stress_GPa": [3.65, 7.26, 10.3, 10.92, 7.02, 0.0, -7.03, -10.92, -10.3, -7.26, -3.65], "expansion_along_the_normal_ang": [0.0, -0.01, -0.02, -0.03, -0.03, -0.03, -0.03, -0.03, -0.02, -0.01, 0.0], "move_to_the_side_ang": [-0.01, -0.06, -0.12, -0.2, -0.28, -0.33, -0.28, -0.2, -0.12, -0.06, -0.01], "gap_on_the_mesh_eV": [1.65, 1.61, 1.56, 1.5, 1.48, 1.47, 1.48, 1.5, 1.56, 1.61, 1.65], "shortest_distance_across_the_plane_ang": ["Zn–O 1.99", "Zn–O 2.01", "Zn–O 2.06", "Zn–O 2.16", "Zn–O 2.31", "Zn–O 2.49", "Zn–O 2.31", "Zn–O 2.16", "Zn–O 2.06", "Zn–O 2.01", "Zn–O 1.99"]}, "at_the_highest_point_r2SCAN": {"on_the_coarser_mesh_mJ_per_m2": 1082, "nearest_inequivalent_atoms": [{"element": "Zn", "height_ang": -3.56, "neighbours_ang": "3 O at 1.971, 1 O at 1.978", "bader_charge_e": 1.29}, {"element": "O", "height_ang": -1.58, "neighbours_ang": "1 Zn at 1.948, 1 Zn at 1.978, 2 Zn at 1.991", "bader_charge_e": -1.27}, {"element": "Zn", "height_ang": -0.94, "neighbours_ang": "1 O at 1.948, 2 O at 1.991", "bader_charge_e": 1.3}, {"element": "O", "height_ang": 0.94, "neighbours_ang": "1 Zn at 1.958, 2 Zn at 2.010", "bader_charge_e": -1.27}, {"element": "Zn", "height_ang": 1.63, "neighbours_ang": "1 O at 1.958, 1 O at 1.972, 2 O at 2.010", "bader_charge_e": 1.25}, {"element": "O", "height_ang": 3.6, "neighbours_ang": "4 Zn at 1.970", "bader_charge_e": -1.29}], "cell_ang": [[3.236, 0.0, 0.0], [1.618, 2.802, 0.0], [-0.525, 1.565, 20.82]], "atoms_ang": ["O 1.574 0.909 1.003", "Zn 3.192 1.843 1.631", "O 3.192 1.843 3.609", "Zn 1.574 0.909 4.237", "O 1.574 0.909 6.215", "Zn 3.192 1.843 6.844", "O 3.205 1.851 8.822", "Zn 1.614 0.932 9.469", "O 1.048 2.473 11.341", "Zn 2.634 3.389 12.035", "O 2.668 3.408 14.006", "Zn 1.049 2.474 14.632", "O 1.049 2.473 16.610", "Zn 2.666 3.408 17.238", "O 2.667 3.408 19.216", "Zn 1.049 2.474 19.844"]}}, "perfect_crystal_r2SCAN": {"space_group": "P6_3mc (186)", "unstrained_cell_to_which_the_indices_refer": {"a_ang": 3.236, "b_ang": 3.236, "c_ang": 5.212, "alpha": 90.0, "beta": 90.0, "gamma": 120.0}, "bulk_modulus_at_fixed_shape_and_sites_GPa": 150, "unstrained_gap_eV": 1.26, "atoms": [{"element": "O", "neighbours_ang": "3 Zn at 1.971, 1 Zn at 1.979", "bader_charge_e": -1.29}, {"element": "Zn", "neighbours_ang": "3 O at 1.971, 1 O at 1.979", "bader_charge_e": 1.29}]}, "run_times": ["r²SCAN relaxation of the perfect crystal, in the DFT code (4 atoms): 13 s on 8 vCPUs (AMD EPYC).", "a search of paths of slip on the learned potential PET-MAD (8 atoms): 25 s on 16 vCPUs (AMD EPYC).", "r²SCAN single points of the perfect crystal, in the DFT code (16 atoms): 22 s on 8 vCPUs (AMD EPYC 9755).", "r²SCAN relaxations and single points along a slip, in the DFT code, 3 runs (16 atoms): 84 to 665 s each on 16 vCPUs (AMD EPYC, AMD EPYC 9755, Intel Xeon 6975P-C).", "HSE06 single points on r²SCAN's structures, in the DFT code (16 atoms): 236 s on 16 vCPUs (Intel Xeon 6975P-C).", "PBEsol search for the perfect crystal's volume, in the DFT code (4 atoms): 4 s on 8 vCPUs (AMD EPYC).", "PBEsol single points on r²SCAN's structures, in the DFT code (16 atoms): 66 s on 16 vCPUs (Intel Xeon 6975P-C).", "LDA search for the perfect crystal's volume, in the DFT code (4 atoms): 6 s on 8 vCPUs (AMD EPYC).", "LDA single points on r²SCAN's structures, in the DFT code (16 atoms): 53 s on 16 vCPUs (Intel Xeon 6975P-C)."]}